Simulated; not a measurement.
{"material": "Cm ScAl₃N₄(010) [wurtzite (11-20)] on Fd-3m Ge(110)", "family": "junctions of semiconductors and insulators", "design": {"substrate": "Ge", "film": "ScAl3N4", "fit": 1}, "method": "One abrupt interface between two stoichiometric slabs in vacuum, at 0 K, with the film strained to the substrate. Indices are on the axes of each space group's standard setting. Each crystal was relaxed beforehand in r²SCAN+rVV10 in VASP. The learned potential PET-MAD ranked its faces and endings, and with D3 chose the arrangement, and but for magnetic metals and some other magnets set the film's thinning and inner displacements and each slab's far face, which DFT holds as they are. r²SCAN+rVV10 in our DFT code (PAW, 480 eV, dipole correction) relaxed up to 6 Å on each side of the interface, and the same atoms of each slab alone, for up to three pairs of endings. The values are those of the pair with the highest work of separation less the cost of its two cuts, which is the potential's less what the bare slabs gain in DFT. Band edges are those of the unstrained bulk crystals in HSE06, plus any spin–orbit shift from r²SCAN in VASP, lined up by the atoms' potentials in each slab's middle, and followed to the interface along any field there.", "check_against_measurements": {"summary": "The valence offsets were compared with published measurements on 103 pairs, whatever face was measured, and the conduction offsets on 40, many of them derived from measured gaps. They were 0.91 and 0.93 eV off (root mean square). Half of the valence offsets were within 0.38 eV, but 19 missed by over 1 eV, and the worst by 3.9 eV. Sorted afterwards, those with a face that is said to be made neutral by a partly filled plane, or with a warning of a field, did no better than predicting no change, and those with a gap of over 6 eV were about 1.2 eV off. The work and the dipole are unchecked. About a fifth of the library was added after this comparison: most of its magnets, ordered alloys and semimetals, every crystal of over 24 atoms, and those with Pr, Nd or a noble gas.", "properties": {"valence offset": {"bar": "missed, with a mean error in a change of 0.92 eV, against a bar of 0.35 and 1.76 for predicting no change", "least_change_taken_as_resolved": "0.95 eV"}, "conduction offset": {"bar": "missed, with a mean error in a change of 0.70 eV, against a bar of 0.35 and 1.42 for predicting no change", "least_change_taken_as_resolved": "0.95 eV"}}}, "known_limit": "Our DFT code often warns that a k-mesh, which is shifted off Γ, lacks the crystal's symmetry. For 107 bulk crystals with that warning, the HSE06 gaps were within 0.1 eV of VASP's. Its effect on the slabs is untested.", "warnings": ["ScAl₃N₄ is a small ordered cell, which stands for a crystal whose mixed atoms are usually disordered. Its gap and band edges may differ from a random one's by a few tenths of an eV.", "Nothing tests how far the two crystals would react in time, or whether this interface could be grown. Other faces, endings or oxygen contents can give very different values."], "caution": "Some of these results are doubtful; see the notes after them.", "substrate": {"formula": "Ge", "space_group": "Fd-3m", "lattice_lengths_A": [5.658, 5.658, 5.658], "face": "(110)", "cells_in_the_ending": 1, "outer_planes_before_relaxing": "Ge₂, Ge₂ at 2.0 Å", "hse06_gap_eV": 0.67, "r2scan_rvv10_gap_without_spin_orbit_coupling_eV": 0.44, "spin_orbit_coupling_included": true, "bare_ionisation_energy_eV": 4.77, "bare_electron_affinity_eV": 4.09}, "film": {"formula": "ScAl3N4", "space_group": "Cm", "lattice_lengths_A": [11.554, 3.202, 5.592], "face": "(010)", "cells_in_the_ending": 1, "outer_planes_before_relaxing": "ScAl₃N₄, ScAl₃N₄ at 1.6 Å", "on_the_relaxed_bare_face": "each element's outermost atom lies at a depth of 0.0 Å for Sc, 0.1 Å for N and 0.4 Å for Al", "note": "The lattice lengths are the unstrained crystal's, and the bare levels the strained film's.", "hse06_gap_eV": 5.04, "r2scan_rvv10_gap_without_spin_orbit_coupling_eV": 4.23, "spin_orbit_coupling_included": false, "bare_ionisation_energy_eV": 6.04, "bare_electron_affinity_eV": 1.0}, "fit": "2 cells of ScAl₃N₄(010) on 5 of Ge(110), with [001] along [001], in 113.2 Å² and 312 atoms; the film is strained by +1.2% and −1.1% in the plane and +0.1% along its normal", "values": {"valence_offset_eV": -2.95, "conduction_offset_eV": 1.42, "work_of_separation_J_per_m2": 1.72, "shortest_distance_across_A": 1.91, "interface_dipole_eV": -1.67, "alignment": "straddling (type I), with the lower conduction edge in Ge and the higher valence edge in Ge"}, "standard_errors": {}, "definitions": {"valence_offset_eV": "The film's valence edge less the substrate's.", "conduction_offset_eV": "The film's conduction edge less the substrate's.", "work_of_separation_J_per_m2": "The energy to part the interface into two relaxed slabs, with the film still strained.", "shortest_distance_across_A": "The shortest distance between an atom of the substrate and one of the film.", "interface_dipole_eV": "How far joining raises the film's levels against the substrate's, from where a common vacuum level puts them."}, "search": ["the learned potential PET-MAD, with D3's dispersion, relaxed 32 placings, and has a work of separation of 1.78 J/m² for this one", "Ge ends, before relaxing and in one cell of its face, in Ge₂, Ge₂ at 2.0 Å", "ScAl₃N₄ ends, before relaxing and in one cell of its face, in ScAl₃N₄, ScAl₃N₄ at 1.6 Å", "ScAl₃N₄'s indices are on its ordered cell's axes, and its (010) is the (11-20) face of its parent wurtzite", "the far face of Ge, away from the interface, is capped with hydrogen, which the count of atoms includes"], "other_endings": [], "bonding": "shortest distance across 1.91 Å (N–Ge, the film's atom first); contacts within 1.17 times their covalent radii and 0.7 Å of both atoms' shortest: N–Ge 4.4 per nm² at 1.91–2.00 Å, Al–Ge 3.5 per nm² at 2.44–2.47 Å, Sc–Ge 0.9 per nm² at 2.60 Å", "structure": {"cell_A": [[0.0, 5.658, 0.0], [-20.004, 0.0, 0.0], [0.0, 0.0, 56.0]], "symbols": "Ge Ge Ge Ge Ge Ge Ge Ge Ge Ge Ge Ge Ge Ge Ge Ge Ge Ge Ge Ge Ge Ge H H Ge Ge Ge Ge Ge Ge Ge Ge Ge Ge Ge Ge Ge Ge Ge Ge Ge Ge Ge Ge Ge Ge H H Ge Ge Ge Ge Ge Ge Ge Ge Ge Ge Ge Ge Ge Ge Ge Ge Ge Ge Ge Ge Ge Ge H H Ge Ge Ge Ge Ge Ge Ge Ge Ge Ge Ge Ge Ge Ge Ge Ge Ge Ge Ge Ge Ge Ge H H Ge Ge Ge Ge Ge Ge Ge Ge Ge Ge Ge Ge Ge Ge Ge Ge Ge Ge Ge Ge Ge Ge H H Sc Al Al Al N N N N Sc Al Al Al N N N N Sc Al Al Al N N N N Sc Al Al Al N N N N Sc Al Al Al N N N N Sc Al Al Al N N N N Sc Al Al Al N N N N Sc Al Al Al N N N N Sc Al Al Al N N N N Sc Al Al Al N N N N Sc Al Al Al N N N N Sc Al Al Al N N N N Sc Al Al Al N N N N Sc Al Al Al N N N N Sc Al Al Al N N N N Sc Al Al Al N N N N Sc Al Al Al N N N N Sc Al Al Al N N N N Sc Al Al Al N N N N Sc Al Al Al N N N N Sc Al Al Al N N N N Sc Al Al Al N N N N Sc Al Al Al N N N N Sc Al Al Al N N N N", "substrate_atoms": 120, "positions_from_the_learned_potential_A": [[-14.0, 4.23, 8.76], [-16.0, 2.85, 8.76], [-16.0, 1.42, 10.73], [-14.0, 0.0, 10.73], [-14.0, 4.25, 12.73], [-16.0, 2.83, 12.73], [-16.0, 1.41, 14.73], [-14.0, 5.66, 14.73], [-14.0, 4.24, 16.73], [-16.0, 2.83, 16.73], [-16.0, 1.41, 18.73], [-14.0, 0.0, 18.73], [-14.0, 4.24, 20.73], [-16.0, 2.83, 20.73], [-16.0, 1.41, 22.73], [-14.0, 5.66, 22.73], [-14.04, 4.21, 24.69], [-16.06, 2.8, 24.77], [-16.05, 1.32, 26.74], [-14.03, 5.62, 26.66], [-13.98, 4.32, 28.68], [-15.71, 2.65, 28.76], [-14.0, 5.14, 7.51], [-15.99, 1.94, 7.52], [-10.0, 4.23, 8.76], [-12.0, 2.85, 8.76], [-12.0, 1.42, 10.73], [-10.0, 0.0, 10.73], [-10.0, 4.25, 12.73], [-12.0, 2.83, 12.73], [-12.0, 1.41, 14.73], [-10.0, 5.66, 14.73], [-10.0, 4.24, 16.73], [-12.0, 2.83, 16.73], [-12.0, 1.41, 18.73], [-10.0, 0.0, 18.73], [-10.0, 4.24, 20.73], [-12.0, 2.83, 20.73], [-12.0, 1.41, 22.73], [-10.0, 5.66, 22.73], [-10.01, 4.26, 24.7], [-12.02, 2.83, 24.72], [-12.06, 1.44, 26.71], [-10.01, 0.09, 26.62], [-10.04, 4.15, 28.37], [-12.04, 2.87, 28.68], [-10.0, 5.14, 7.51], [-11.99, 1.94, 7.52], [-6.0, 4.23, 8.76], [-8.0, 2.85, 8.76], [-8.0, 1.42, 10.73], [-6.0, 0.0, 10.73], [-6.0, 4.25, 12.73], [-8.0, 2.83, 12.73], [-8.0, 1.41, 14.73], [-6.0, 5.66, 14.73], [-6.0, 4.24, 16.73], [-8.0, 2.83, 16.73], [-8.0, 1.41, 18.73], [-6.0, 0.0, 18.73], [-6.0, 4.24, 20.73], [-8.0, 2.83, 20.73], [-8.0, 1.41, 22.73], [-6.0, 5.66, 22.73], [-5.99, 4.22, 24.68], [-8.0, 2.84, 24.71], [-7.96, 1.44, 26.71], [-5.96, 0.01, 26.61], [-5.94, 4.36, 28.6], [-7.93, 2.97, 28.61], [-6.0, 5.14, 7.51], [-7.99, 1.94, 7.52], [-2.0, 4.23, 8.76], [-4.0, 2.85, 8.76], [-4.0, 1.42, 10.73], [-2.0, 0.0, 10.73], [-2.0, 4.25, 12.73], [-4.0, 2.83, 12.73], [-4.0, 1.41, 14.73], [-2.0, 5.66, 14.73], [-2.0, 4.24, 16.73], [-4.0, 2.83, 16.73], [-4.0, 1.41, 18.73], [-2.0, 0.0, 18.73], [-2.0, 4.24, 20.73], [-4.0, 2.83, 20.73], [-4.0, 1.41, 22.73], [-2.0, 5.66, 22.73], [-1.95, 4.26, 24.8], [-3.95, 2.85, 24.73], [-3.97, 1.38, 26.68], [-2.01, 5.62, 26.89], [-2.3, 4.3, 28.99], [-4.24, 2.66, 28.73], [-2.0, 5.14, 7.51], [-3.99, 1.94, 7.52], [-18.0, 4.23, 8.76], [-20.0, 2.85, 8.76], [-20.0, 1.42, 10.73], [-18.0, 0.0, 10.73], [-18.0, 4.25, 12.73], [-20.0, 2.83, 12.73], [0.0, 1.41, 14.73], [-18.0, 5.66, 14.73], [-18.0, 4.24, 16.73], [0.0, 2.83, 16.73], [0.0, 1.41, 18.73], [-18.0, 0.0, 18.73], [-18.0, 4.24, 20.73], [0.0, 2.83, 20.73], [0.0, 1.41, 22.73], [-18.0, 5.66, 22.73], [-18.05, 4.25, 24.81], [-20.0, 2.76, 24.84], [-0.01, 1.43, 26.98], [-18.03, 5.55, 26.95], [-17.8, 4.2, 29.1], [-0.12, 2.88, 29.07], [-18.0, 5.14, 7.51], [-19.99, 1.94, 7.52], [-4.75, 2.71, 48.49], [-6.99, 4.49, 47.9], [-9.54, 3.0, 48.04], [-2.1, 4.4, 48.01], [-5.23, 4.64, 48.19], [-7.73, 2.84, 48.13], [-0.36, 4.55, 48.41], [-2.81, 2.76, 48.13], [-19.75, 5.64, 46.82], [-2.16, 1.85, 46.68], [-4.62, 5.6, 46.71], [-7.15, 1.8, 46.67], [-0.25, 1.98, 46.68], [-2.66, 5.61, 46.66], [-5.29, 1.69, 46.79], [-7.67, 5.62, 46.62], [-4.71, 2.77, 45.14], [-7.09, 4.7, 45.03], [-9.63, 2.83, 45.07], [-2.15, 4.64, 45.04], [-5.18, 4.79, 45.07], [-7.66, 2.81, 45.07], [-0.28, 4.57, 45.14], [-2.63, 2.77, 45.05], [-19.69, 5.62, 43.48], [-2.08, 1.88, 43.48], [-4.62, 0.0, 43.48], [-7.16, 1.83, 43.48], [-0.17, 1.97, 43.48], [-2.66, 5.65, 43.48], [-5.3, 1.73, 43.48], [-7.61, 5.61, 43.48], [-4.69, 2.79, 41.88], [-7.08, 4.71, 41.88], [-9.62, 2.83, 41.88], [-2.16, 4.66, 41.88], [-5.17, 4.8, 41.88], [-7.66, 2.83, 41.88], [-0.3, 4.56, 41.88], [-2.61, 2.79, 41.88], [-19.69, 5.62, 40.28], [-2.08, 1.88, 40.28], [-4.62, 0.0, 40.28], [-7.16, 1.83, 40.28], [-0.17, 1.97, 40.28], [-2.66, 5.65, 40.28], [-5.3, 1.73, 40.28], [-7.61, 5.61, 40.28], [-4.69, 2.79, 38.68], [-7.08, 4.71, 38.68], [-9.62, 2.83, 38.68], [-2.16, 4.66, 38.68], [-5.17, 4.8, 38.68], [-7.66, 2.83, 38.68], [-0.3, 4.56, 38.68], [-2.61, 2.79, 38.68], [-19.69, 5.62, 37.08], [-2.08, 1.88, 37.08], [-4.62, 0.0, 37.08], [-7.16, 1.83, 37.08], [-0.17, 1.97, 37.08], [-2.66, 5.65, 37.08], [-5.3, 1.73, 37.08], [-7.61, 5.61, 37.08], [-4.7, 2.78, 35.45], [-7.06, 4.73, 35.52], [-9.6, 2.86, 35.56], [-2.16, 4.63, 35.49], [-5.15, 4.81, 35.45], [-7.64, 2.86, 35.51], [-0.29, 4.53, 35.46], [-2.62, 2.76, 35.48], [-19.71, 5.55, 33.84], [-2.12, 1.82, 33.93], [-4.61, 0.0, 33.84], [-7.13, 1.87, 33.93], [-0.21, 1.91, 33.87], [-2.65, 5.58, 33.83], [-5.27, 1.76, 33.77], [-7.63, 0.04, 34.0], [-4.8, 2.81, 32.1], [-7.13, 4.79, 32.46], [-9.67, 2.88, 32.56], [-2.15, 4.47, 32.3], [-5.22, 4.84, 32.23], [-7.69, 2.97, 32.43], [-0.26, 4.45, 32.22], [-2.72, 2.68, 32.36], [-0.06, 5.47, 30.49], [-2.51, 1.51, 30.89], [-5.55, 0.1, 30.59], [-8.02, 1.98, 30.84], [-0.49, 1.87, 30.65], [-2.3, 5.32, 30.6], [-4.42, 1.64, 30.32], [-7.45, 0.23, 30.95], [-14.76, 2.71, 48.49], [-16.99, 4.49, 47.9], [-19.54, 3.0, 48.04], [-12.11, 4.4, 48.01], [-15.23, 4.64, 48.19], [-17.73, 2.84, 48.13], [-10.36, 4.55, 48.41], [-12.82, 2.76, 48.13], [-9.75, 5.64, 46.82], [-12.16, 1.85, 46.68], [-14.62, 5.6, 46.71], [-17.15, 1.8, 46.67], [-10.25, 1.98, 46.68], [-12.66, 5.61, 46.66], [-15.29, 1.69, 46.79], [-17.67, 5.62, 46.62], [-14.71, 2.77, 45.14], [-17.09, 4.7, 45.03], [-19.63, 2.83, 45.07], [-12.16, 4.64, 45.04], [-15.19, 4.79, 45.07], [-17.66, 2.81, 45.07], [-10.28, 4.57, 45.14], [-12.63, 2.77, 45.05], [-9.69, 5.62, 43.48], [-12.08, 1.88, 43.48], [-14.63, 0.0, 43.48], [-17.16, 1.83, 43.48], [-10.17, 1.97, 43.48], [-12.66, 5.65, 43.48], [-15.3, 1.73, 43.48], [-17.61, 5.61, 43.48], [-14.69, 2.79, 41.88], [-17.08, 4.71, 41.88], [-19.63, 2.83, 41.88], [-12.16, 4.66, 41.88], [-15.17, 4.8, 41.88], [-17.67, 2.83, 41.88], [-10.3, 4.56, 41.88], [-12.61, 2.79, 41.88], [-9.69, 5.62, 40.28], [-12.08, 1.88, 40.28], [-14.63, 0.0, 40.28], [-17.16, 1.83, 40.28], [-10.17, 1.97, 40.28], [-12.66, 5.65, 40.28], [-15.3, 1.73, 40.28], [-17.61, 5.61, 40.28], [-14.69, 2.79, 38.68], [-17.08, 4.71, 38.68], [-19.63, 2.83, 38.68], [-12.16, 4.66, 38.68], [-15.17, 4.8, 38.68], [-17.67, 2.83, 38.68], [-10.3, 4.56, 38.68], [-12.61, 2.79, 38.68], [-9.69, 5.62, 37.08], [-12.08, 1.88, 37.08], [-14.63, 0.0, 37.08], [-17.16, 1.83, 37.08], [-10.17, 1.97, 37.08], [-12.66, 5.65, 37.08], [-15.3, 1.73, 37.08], [-17.61, 5.61, 37.08], [-14.74, 2.78, 35.42], [-17.09, 4.7, 35.47], [-19.63, 2.79, 35.47], [-12.17, 4.66, 35.52], [-15.2, 4.81, 35.44], [-17.65, 2.79, 35.43], [-10.3, 4.57, 35.47], [-12.68, 2.81, 35.52], [-9.7, 0.03, 33.92], [-12.12, 1.9, 33.97], [-14.63, 5.64, 33.83], [-17.15, 1.76, 33.86], [-10.24, 2.0, 34.05], [-12.68, 0.02, 33.96], [-15.28, 1.74, 33.69], [-17.62, 5.55, 33.82], [-14.58, 2.77, 32.06], [-17.14, 4.55, 32.25], [-19.73, 2.7, 32.25], [-12.1, 4.75, 32.37], [-15.24, 4.75, 32.18], [-17.76, 2.66, 32.19], [-10.24, 4.58, 32.29], [-12.54, 2.89, 32.36], [-9.55, 5.46, 30.63], [-11.79, 1.85, 30.93], [-14.4, 0.01, 30.7], [-17.16, 1.47, 30.89], [-9.91, 1.76, 31.09], [-12.63, 0.23, 31.03], [-15.42, 1.64, 30.38], [-17.84, 5.42, 30.65]], "relaxed_positions_A": [[-14.0, 4.23, 8.76], [-16.0, 2.85, 8.76], [-16.0, 1.42, 10.73], [-14.0, 0.0, 10.73], [-14.0, 4.25, 12.73], [-16.0, 2.83, 12.73], [-16.0, 1.41, 14.73], [-14.0, 5.66, 14.73], [-14.0, 4.24, 16.73], [-16.0, 2.83, 16.73], [-16.0, 1.41, 18.73], [-14.0, 0.0, 18.73], [-14.0, 4.24, 20.73], [-16.0, 2.83, 20.73], [-16.0, 1.41, 22.73], [-14.0, 5.66, 22.73], [-14.02, 4.21, 24.69], [-16.05, 2.81, 24.76], [-16.05, 1.31, 26.72], [-14.01, 5.63, 26.64], [-13.96, 4.33, 28.67], [-15.67, 2.65, 28.73], [-14.0, 5.14, 7.51], [-15.99, 1.94, 7.52], [-10.0, 4.23, 8.76], [-12.0, 2.85, 8.76], [-12.0, 1.42, 10.73], [-10.0, 0.0, 10.73], [-10.0, 4.25, 12.73], [-12.0, 2.83, 12.73], [-12.0, 1.41, 14.73], [-10.0, 5.66, 14.73], [-10.0, 4.24, 16.73], [-12.0, 2.83, 16.73], [-12.0, 1.41, 18.73], [-10.0, 0.0, 18.73], [-10.0, 4.24, 20.73], [-12.0, 2.83, 20.73], [-12.0, 1.41, 22.73], [-10.0, 5.66, 22.73], [-10.01, 4.26, 24.69], [-12.01, 2.84, 24.72], [-12.05, 1.44, 26.71], [-10.01, 0.08, 26.6], [-10.09, 4.27, 28.45], [-12.02, 2.84, 28.69], [-10.0, 5.14, 7.51], [-11.99, 1.94, 7.52], [-6.0, 4.23, 8.76], [-8.0, 2.85, 8.76], [-8.0, 1.42, 10.73], [-6.0, 0.0, 10.73], [-6.0, 4.25, 12.73], [-8.0, 2.83, 12.73], [-8.0, 1.41, 14.73], [-6.0, 5.66, 14.73], [-6.0, 4.24, 16.73], [-8.0, 2.83, 16.73], [-8.0, 1.41, 18.73], [-6.0, 0.0, 18.73], [-6.0, 4.24, 20.73], [-8.0, 2.83, 20.73], [-8.0, 1.41, 22.73], [-6.0, 5.66, 22.73], [-6.01, 4.22, 24.68], [-8.01, 2.83, 24.72], [-7.97, 1.45, 26.72], [-5.98, 0.02, 26.6], [-5.96, 4.37, 28.61], [-7.98, 3.0, 28.62], [-6.0, 5.14, 7.51], [-7.99, 1.94, 7.52], [-2.0, 4.23, 8.76], [-4.0, 2.85, 8.76], [-4.0, 1.42, 10.73], [-2.0, 0.0, 10.73], [-2.0, 4.25, 12.73], [-4.0, 2.83, 12.73], [-4.0, 1.41, 14.73], [-2.0, 5.66, 14.73], [-2.0, 4.24, 16.73], [-4.0, 2.83, 16.73], [-4.0, 1.41, 18.73], [-2.0, 0.0, 18.73], [-2.0, 4.24, 20.73], [-4.0, 2.83, 20.73], [-4.0, 1.41, 22.73], [-2.0, 5.66, 22.73], [-1.96, 4.24, 24.79], [-3.97, 2.86, 24.72], [-3.98, 1.38, 26.65], [-2.03, 5.61, 26.87], [-2.32, 4.27, 28.99], [-4.27, 2.66, 28.7], [-2.0, 5.14, 7.51], [-3.99, 1.94, 7.52], [-18.0, 4.23, 8.76], [-20.0, 2.85, 8.76], [-20.0, 1.42, 10.73], [-18.0, 0.0, 10.73], [-18.0, 4.25, 12.73], [-20.0, 2.83, 12.73], [0.0, 1.41, 14.73], [-18.0, 5.66, 14.73], [-18.0, 4.24, 16.73], [0.0, 2.83, 16.73], [0.0, 1.41, 18.73], [-18.0, 0.0, 18.73], [-18.0, 4.24, 20.73], [0.0, 2.83, 20.73], [0.0, 1.41, 22.73], [-18.0, 5.66, 22.73], [-18.05, 4.23, 24.8], [-20.0, 2.76, 24.82], [-0.01, 1.4, 26.96], [-18.02, 5.55, 26.93], [-17.78, 4.17, 29.09], [-0.11, 2.89, 29.06], [-18.0, 5.14, 7.51], [-19.99, 1.94, 7.52], [-4.74, 2.74, 48.49], [-6.97, 4.52, 47.91], [-9.52, 3.03, 48.04], [-2.09, 4.43, 48.01], [-5.21, 4.67, 48.2], [-7.71, 2.87, 48.13], [-0.34, 4.58, 48.41], [-2.8, 2.79, 48.14], [-19.73, 5.66, 46.82], [-2.14, 1.88, 46.68], [-4.6, 5.63, 46.71], [-7.13, 1.82, 46.68], [-0.23, 2.01, 46.68], [-2.64, 5.64, 46.67], [-5.27, 1.72, 46.8], [-7.65, 5.65, 46.62], [-4.69, 2.8, 45.14], [-7.07, 4.73, 45.03], [-9.61, 2.86, 45.07], [-2.14, 4.67, 45.05], [-5.17, 4.82, 45.07], [-7.64, 2.84, 45.07], [-0.26, 4.6, 45.14], [-2.61, 2.8, 45.05], [-19.67, 5.65, 43.49], [-2.06, 1.91, 43.49], [-4.6, 0.03, 43.49], [-7.14, 1.86, 43.49], [-0.15, 2.0, 43.49], [-2.64, 5.68, 43.49], [-5.28, 1.76, 43.49], [-7.59, 5.64, 43.49], [-4.67, 2.82, 41.89], [-7.06, 4.74, 41.88], [-9.61, 2.86, 41.88], [-2.14, 4.69, 41.89], [-5.15, 4.83, 41.89], [-7.64, 2.86, 41.88], [-0.28, 4.59, 41.89], [-2.59, 2.81, 41.88], [-19.67, 5.65, 40.28], [-2.06, 1.91, 40.28], [-4.6, 0.03, 40.28], [-7.14, 1.86, 40.28], [-0.15, 2.0, 40.28], [-2.64, 5.68, 40.28], [-5.28, 1.76, 40.28], [-7.59, 5.64, 40.28], [-4.67, 2.82, 38.68], [-7.06, 4.74, 38.68], [-9.61, 2.86, 38.68], [-2.14, 4.69, 38.68], [-5.15, 4.83, 38.68], [-7.64, 2.86, 38.68], [-0.28, 4.59, 38.68], [-2.59, 2.81, 38.68], [-19.67, 5.65, 37.08], [-2.06, 1.91, 37.08], [-4.6, 0.03, 37.08], [-7.14, 1.86, 37.08], [-0.15, 2.0, 37.08], [-2.64, 5.68, 37.08], [-5.28, 1.76, 37.08], [-7.59, 5.64, 37.08], [-4.7, 2.81, 35.43], [-7.04, 4.76, 35.52], [-9.57, 2.9, 35.56], [-2.14, 4.66, 35.48], [-5.13, 4.84, 35.46], [-7.6, 2.89, 35.52], [-0.26, 4.56, 35.46], [-2.62, 2.79, 35.49], [-19.72, 5.58, 33.8], [-2.11, 1.85, 33.9], [-4.58, 0.02, 33.82], [-7.12, 1.9, 33.92], [-0.2, 1.94, 33.87], [-2.62, 5.61, 33.83], [-5.25, 1.78, 33.76], [-7.63, 0.07, 34.02], [-4.81, 2.83, 32.05], [-7.1, 4.82, 32.48], [-9.66, 2.9, 32.58], [-2.15, 4.5, 32.27], [-5.19, 4.85, 32.25], [-7.68, 3.0, 32.45], [-0.26, 4.47, 32.19], [-2.71, 2.7, 32.33], [-0.06, 5.46, 30.42], [-2.5, 1.54, 30.83], [-5.54, 0.12, 30.58], [-8.01, 2.02, 30.85], [-0.47, 1.86, 30.65], [-2.29, 5.34, 30.57], [-4.41, 1.65, 30.31], [-7.41, 0.28, 31.0], [-14.74, 2.74, 48.49], [-16.98, 4.52, 47.91], [-19.52, 3.03, 48.04], [-12.09, 4.43, 48.01], [-15.21, 4.67, 48.2], [-17.72, 2.87, 48.13], [-10.34, 4.58, 48.41], [-12.8, 2.79, 48.14], [-9.73, 5.66, 46.82], [-12.14, 1.88, 46.68], [-14.6, 5.63, 46.71], [-17.14, 1.82, 46.68], [-10.23, 2.01, 46.68], [-12.65, 5.64, 46.67], [-15.27, 1.72, 46.8], [-17.65, 5.65, 46.62], [-14.69, 2.8, 45.14], [-17.07, 4.73, 45.03], [-19.61, 2.86, 45.07], [-12.14, 4.67, 45.05], [-15.17, 4.82, 45.07], [-17.64, 2.84, 45.07], [-10.26, 4.6, 45.14], [-12.61, 2.8, 45.05], [-9.67, 5.65, 43.49], [-12.06, 1.91, 43.49], [-14.61, 0.03, 43.49], [-17.14, 1.86, 43.49], [-10.15, 2.0, 43.49], [-12.65, 5.68, 43.49], [-15.28, 1.76, 43.49], [-17.59, 5.64, 43.49], [-14.67, 2.82, 41.89], [-17.06, 4.74, 41.88], [-19.61, 2.86, 41.88], [-12.14, 4.69, 41.89], [-15.15, 4.83, 41.89], [-17.65, 2.86, 41.88], [-10.28, 4.59, 41.89], [-12.59, 2.81, 41.88], [-9.67, 5.65, 40.28], [-12.06, 1.91, 40.28], [-14.61, 0.03, 40.28], [-17.14, 1.86, 40.28], [-10.15, 2.0, 40.28], [-12.65, 5.68, 40.28], [-15.28, 1.76, 40.28], [-17.59, 5.64, 40.28], [-14.67, 2.82, 38.68], [-17.06, 4.74, 38.68], [-19.61, 2.86, 38.68], [-12.14, 4.69, 38.68], [-15.15, 4.83, 38.68], [-17.65, 2.86, 38.68], [-10.28, 4.59, 38.68], [-12.59, 2.81, 38.68], [-9.67, 5.65, 37.08], [-12.06, 1.91, 37.08], [-14.61, 0.03, 37.08], [-17.14, 1.86, 37.08], [-10.15, 2.0, 37.08], [-12.65, 5.68, 37.08], [-15.28, 1.76, 37.08], [-17.59, 5.64, 37.08], [-14.74, 2.8, 35.4], [-17.08, 4.72, 35.46], [-19.6, 2.82, 35.45], [-12.15, 4.69, 35.52], [-15.19, 4.83, 35.45], [-17.63, 2.8, 35.43], [-10.27, 4.6, 35.49], [-12.68, 2.84, 35.54], [-9.7, 0.07, 33.89], [-12.11, 1.93, 33.97], [-14.6, 5.65, 33.81], [-17.13, 1.77, 33.83], [-10.23, 2.03, 34.08], [-12.66, 0.04, 33.99], [-15.26, 1.76, 33.68], [-17.63, 5.56, 33.82], [-14.55, 2.76, 32.01], [-17.13, 4.56, 32.23], [-19.71, 2.72, 32.22], [-12.1, 4.77, 32.38], [-15.23, 4.74, 32.19], [-17.75, 2.66, 32.19], [-10.23, 4.59, 32.31], [-12.53, 2.92, 32.39], [-9.49, 5.47, 30.67], [-11.77, 1.86, 30.94], [-14.41, 0.01, 30.68], [-17.19, 1.49, 30.83], [-9.89, 1.76, 31.15], [-12.68, 0.3, 31.12], [-15.43, 1.63, 30.36], [-17.85, 5.42, 30.64]], "largest_force_eV_per_A": 0.063}, "notes_on_the_results": {"warnings": ["Alone, the slab of Ge has states deep in its gap, as a face that isn't fully reconstructed does. Its bare levels, the dipole and the work may therefore be far from a real surface's, and so may the line-up where the crystals hardly bond."]}, "run_times": ["structure search with the learned potential PET-MAD and D3 (312 atoms): 517 s on 16 vCPUs (Intel Xeon).", "r²SCAN+rVV10 potentials and edges of a bulk crystal in our DFT code, 2 runs (2 to 8 atoms): 3 to 4 s each on 16 vCPUs (AMD EPYC).", "HSE06 band edges of a bulk crystal in our DFT code, 2 runs (2 to 8 atoms): 4 to 8 s each on 16 vCPUs (AMD EPYC).", "r²SCAN+rVV10 relaxation of a slab in our DFT code (312 atoms): 2,058 s on 60 vCPUs (Intel Xeon).", "r²SCAN+rVV10 single point of a slab in our DFT code (312 atoms): 478 s on 60 vCPUs (AMD EPYC).", "r²SCAN+rVV10 relaxation of a slab in our DFT code, 2 runs (120 to 192 atoms): 186 to 233 s each on 16 vCPUs (AMD EPYC).", "r²SCAN+rVV10 single point of a slab in our DFT code, 2 runs (120 to 192 atoms): 92 to 145 s each on 16 vCPUs (AMD EPYC)."]}